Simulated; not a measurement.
{"material": "Pm-3m NdHg(100) on P4/nmm SnO(001)", "family": "metals on semiconductors and insulators", "design": {"substrate": "SnO", "film": "NdHg", "fit": 1}, "method": "One abrupt interface between two stoichiometric slabs in vacuum, at 0 K, with the film strained to the substrate. Indices are on the axes of each space group's standard setting. Each crystal was relaxed beforehand in r²SCAN+rVV10 in VASP. The learned potential PET-MAD ranked its faces and endings, and with D3 chose the arrangement, and but for magnetic metals and some other magnets set the film's thinning and inner displacements and each slab's far face, which DFT holds as they are. r²SCAN+rVV10 in our DFT code (PAW, 480 eV, dipole correction) relaxed up to 6 Å on each side of the interface, and the same atoms of each slab alone, for up to three pairs of endings. The values are those of the pair with the highest work of separation less the cost of its two cuts, which is the potential's less what the bare slabs gain in DFT. Band edges are those of the unstrained bulk crystals in HSE06, plus any spin–orbit shift from r²SCAN in VASP, lined up by the atoms' potentials in each slab's middle, and followed to the interface along any field there.", "check_against_measurements": {"summary": "The barriers were compared with published measurements on 249 pairs, whatever face was measured and with a pair's two barriers related by its measured gap, and were 0.45 eV off for electrons and 0.53 for holes (root mean square), with the largest misses on wide gaps. Their differences between two substrates under one metal beat predicting none, though for electrons only narrowly without the gaps of over 5 eV, but those between two metals on one substrate didn't: they were 0.44 eV off against 0.38, though 70% of those measured at 0.2 eV or more had the right sign. The works were compared with those of 62 pairs, mostly from liquid drops on ceramics or glass and then raised by 28% (the median by which the solid metals' calculated surface energies exceed their liquids' measured surface tensions), and were 0.76 J/m² too high on average, most of all on nitrides, SiC and diamond, and their differences were worse than predicting none (1.04 against 0.54 J/m²). The dipole is unchecked. Where two metals' barriers were calculated to differ by 0.65 eV or more, the measured difference was typically a third of that, so a ranking of metals is the calculation's, and may not hold in real contacts. The 25 electron barriers that were calculated at 0.6 eV or less, with 1.5 eV or more for holes, were 0.5 eV too low on average. About a fifth of the library was added after this comparison: most of its magnets, ordered alloys and semimetals, every crystal of over 24 atoms, and those with Pr, Nd or a noble gas. Eleven electron barriers with those metals, seven of them Cr's, were then 0.77 eV off, or 0.43 without Cr on BN, which was 2.2 eV too low. Three more were stopped unfinished.", "properties": {"electron barrier": {"bar": "missed, with an error in a change of substrate of 0.63 eV, against a bar of 0.40 and 1.31 for predicting no change", "least_change_taken_as_resolved": "0.65 eV"}, "hole barrier": {"bar": "missed, with an error in a change of substrate of 0.80 eV, against a bar of 0.40 and 1.71 for predicting no change", "least_change_taken_as_resolved": "0.8 eV"}}, "failed": {"a barrier's change between two metals on one substrate": "an error of 0.44 eV, against a bar of 0.40 and 0.38 for predicting no change", "work of separation": "an error in a change of 1.04 J/m², against a bar of 0.45 and 0.54 for predicting no change"}}, "known_limit": "Against measurements of liquid metals on crystals with a gap, this method's works of separation did worse than predicting no change. They are those of ideal, clean faces, and can be many times the measured ones, above all on diamond, SiC and nitrides.", "warnings": ["The 4f electrons of Nd are held in the core, as for a trivalent atom, by pslibrary's PAW files with an added f projector that was set by agreement with VASP.", "Nothing tests how far the two crystals would react in time, or whether this interface could be grown. Other faces, endings or oxygen contents can give very different values."], "caution": "Some of these results are doubtful; see the notes after them.", "substrate": {"formula": "SnO", "space_group": "P4/nmm", "lattice_lengths_A": [3.797, 3.797, 4.771], "face": "(001)", "cells_in_the_ending": 1, "outer_planes_before_relaxing": "Sn, O₂ at 1.2 Å, Sn at 2.3 Å", "on_the_relaxed_bare_face": "each element's outermost atom lies at a depth of 0.0 Å for Sn and 1.2 Å for O", "hse06_gap_eV": 0.24, "r2scan_rvv10_gap_without_spin_orbit_coupling_eV": -0.01, "spin_orbit_coupling_included": true, "bare_ionisation_energy_eV": 4.37, "bare_electron_affinity_eV": 4.13}, "film": {"formula": "NdHg", "space_group": "Pm-3m", "lattice_lengths_A": [3.8, 3.8, 3.8], "face": "(100)", "cells_in_the_ending": 1, "outer_planes_before_relaxing": "Nd, Hg at 1.9 Å", "on_the_relaxed_bare_face": "each element's outermost atom lies at a depth of 0.0 Å for Nd and 1.6 Å for Hg", "note": "The lattice lengths are the unstrained crystal's, and the bare levels the strained film's.", "bare_work_function_eV": 3.26}, "fit": "1 cell of NdHg(100) on 1 of SnO(001), with [001] along [100], in 14.4 Å² and 28 atoms; the film is strained by −0.1% and −0.1% in the plane and +0.1% along its normal", "values": {"electron_barrier_eV": -0.2, "hole_barrier_eV": 0.44, "work_of_separation_J_per_m2": 1.06, "shortest_distance_across_A": 3.41, "interface_dipole_eV": -0.66}, "standard_errors": {"electron_barrier_eV": 0.2, "hole_barrier_eV": 0.2, "interface_dipole_eV": 0.2}, "definitions": {"electron_barrier_eV": "The substrate's conduction edge less the Fermi level.", "hole_barrier_eV": "The Fermi level less the substrate's valence edge.", "work_of_separation_J_per_m2": "The energy to part the interface into two relaxed slabs, with the film still strained.", "shortest_distance_across_A": "The shortest distance between an atom of the substrate and one of the film.", "interface_dipole_eV": "How far joining raises the film's levels against the substrate's, from where a common vacuum level puts them.", "standard_errors": "Rough allowances for tied endings, a field in a slab, charge in r²SCAN's bands or a semimetal's gap on the k-mesh. They aren't statistical, and leave out the method's own error."}, "search": ["the learned potential PET-MAD, with D3's dispersion, relaxed 32 placings of 2 pairs of endings, and has a work of separation of 1.15 J/m² for this one", "SnO ends, before relaxing and in one cell of its face, in Sn, O₂ at 1.2 Å, Sn at 2.3 Å", "NdHg ends, before relaxing and in one cell of its face, in Nd, Hg at 1.9 Å", "the potential has no spin, and was given La in place of Nd"], "other_endings": ["in the same DFT with NdHg ending in Hg, Nd at 1.9 Å, which ranks 0.22 J/m² behind: electron barrier −0.11 eV, hole barrier 0.36 eV, dipole +0.23 eV and work of separation 0.90 J/m², with a bare work function of 4.24 eV for NdHg and Hg–Sn nearest across (its joined cell's furthest atom, of Hg, moved 0.23 Å; less sure, for charge in r²SCAN's own bands and a negative barrier)"], "bonding": "shortest distance across 3.41 Å (Nd–Sn, the film's atom first); contacts within 1.17 times their covalent radii and 0.7 Å of both atoms' shortest: Nd–Sn 13.9 per nm² at 3.41–3.42 Å", "structure": {"cell_A": [[3.797, 0.0, 0.0], [0.0, 3.797, 0.0], [0.0, 0.0, 51.84]], "symbols": "Sn O O Sn Sn O O Sn Sn O O Sn Sn O O Sn Sn O O Sn Hg Nd Hg Nd Hg Nd Hg Nd", "substrate_atoms": 20, "positions_from_the_learned_potential_A": [[3.79, 1.9, 6.81], [3.79, 0.0, 7.97], [1.89, 1.9, 7.97], [1.89, 0.0, 9.13], [0.0, 1.9, 11.72], [0.0, 0.0, 12.87], [1.9, 1.9, 12.87], [1.9, 0.0, 14.02], [0.0, 1.9, 16.49], [0.0, 0.0, 17.64], [1.9, 1.9, 17.64], [1.9, 0.0, 18.79], [0.0, 1.9, 21.26], [0.0, 0.0, 22.41], [1.9, 1.9, 22.41], [1.9, 0.0, 23.56], [0.01, 1.89, 26.05], [0.01, 3.79, 27.22], [1.91, 1.89, 27.25], [1.9, 3.78, 28.35], [0.22, 3.79, 45.03], [2.12, 1.9, 43.18], [0.22, 0.01, 41.19], [2.11, 1.9, 39.16], [0.21, 0.0, 37.26], [2.11, 1.9, 35.25], [0.22, 3.79, 33.17], [2.12, 1.87, 31.29]], "relaxed_positions_A": [[3.79, 1.9, 6.81], [3.79, 0.0, 7.97], [1.89, 1.9, 7.97], [1.89, 0.0, 9.13], [0.0, 1.9, 11.72], [0.0, 0.0, 12.87], [1.9, 1.9, 12.87], [1.9, 0.0, 14.02], [0.0, 1.9, 16.49], [0.0, 0.0, 17.64], [1.9, 1.9, 17.64], [1.9, 0.0, 18.79], [0.0, 1.9, 21.26], [0.0, 0.0, 22.41], [1.9, 1.9, 22.41], [1.9, 0.0, 23.56], [0.02, 1.89, 26.12], [0.03, 3.79, 27.27], [1.92, 1.89, 27.28], [1.92, 3.79, 28.44], [0.2, 3.78, 44.74], [2.1, 1.88, 42.89], [0.2, -0.0, 40.9], [2.09, 1.89, 38.87], [0.2, -0.01, 36.97], [2.09, 1.89, 35.07], [0.18, 3.79, 33.06], [2.06, 1.89, 31.27]], "largest_force_eV_per_A": 0.048}, "notes_on_the_results": {"warnings": ["r²SCAN all but closes SnO's gap, so its edges are less sure.", "The Fermi level has reached r²SCAN's own conduction band, whose carriers hold it back, so the barriers are less sure. The edges are read just behind the relaxed atoms.", "A negative barrier's size isn't reliable, since the edges were corrected after the charge had settled, and the k-mesh misses the band's extremum. It means that there is little or no barrier, and that the other is about the gap."]}, "run_times": ["structure search with the learned potential PET-MAD and D3 (28 atoms): 113 s on 16 vCPUs (AMD EPYC).", "r²SCAN+rVV10 potentials and edges of a bulk crystal in our DFT code (4 atoms): 7 s on 16 vCPUs (Intel Xeon).", "HSE06 band edges of a bulk crystal in our DFT code (4 atoms): 8 s on 16 vCPUs (AMD EPYC).", "r²SCAN+rVV10 relaxation of a slab in our DFT code, 2 runs (20 to 28 atoms): 16 to 74 s each on 16 vCPUs (AMD EPYC, Intel Xeon).", "r²SCAN+rVV10 single point of a slab in our DFT code, 2 runs (20 to 28 atoms): 14 to 44 s each on 16 vCPUs (AMD EPYC).", "r²SCAN+rVV10 relaxation of a slab in our DFT code, 3 runs (8 to 28 atoms): 44 to 382 s each on 16 vCPUs (AMD EPYC, Intel Xeon).", "r²SCAN+rVV10 single point of a slab in our DFT code, 3 runs (8 to 28 atoms): 33 to 112 s each on 16 vCPUs (AMD EPYC, Intel Xeon)."]}